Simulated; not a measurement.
{"material": "P6/mmm ZrB₂(11-20) on P-31m PbSb₂O₆(10-12)", "family": "metals on semiconductors and insulators", "design": {"substrate": "PbSb2O6", "film": "ZrB2", "fit": 1}, "method": "One abrupt interface between two stoichiometric slabs in vacuum, at 0 K, with the film strained to the substrate. Indices are on the axes of each space group's standard setting. Each crystal was relaxed beforehand in r²SCAN+rVV10 in VASP. The learned potential PET-MAD ranked its faces and endings, and with D3 chose the arrangement, and but for magnetic metals and some other magnets set the film's thinning and inner displacements and each slab's far face, which DFT holds as they are. r²SCAN+rVV10 in our DFT code (PAW, 480 eV, dipole correction) relaxed up to 6 Å on each side of the interface, and the same atoms of each slab alone, for up to three pairs of endings. The values are those of the pair with the highest work of separation less the cost of its two cuts, which is the potential's less what the bare slabs gain in DFT. Band edges are those of the unstrained bulk crystals in HSE06, plus any spin–orbit shift from r²SCAN in VASP, lined up by the atoms' potentials in each slab's middle, and followed to the interface along any field there.", "check_against_measurements": {"summary": "The barriers were compared with published measurements on 249 pairs, whatever face was measured and with a pair's two barriers related by its measured gap, and were 0.45 eV off for electrons and 0.53 for holes (root mean square), with the largest misses on wide gaps. Their differences between two substrates under one metal beat predicting none, though for electrons only narrowly without the gaps of over 5 eV, but those between two metals on one substrate didn't: they were 0.44 eV off against 0.38, though 70% of those measured at 0.2 eV or more had the right sign. The works were compared with those of 62 pairs, mostly from liquid drops on ceramics or glass and then raised by 28% (the median by which the solid metals' calculated surface energies exceed their liquids' measured surface tensions), and were 0.76 J/m² too high on average, most of all on nitrides, SiC and diamond, and their differences were worse than predicting none (1.04 against 0.54 J/m²). The dipole is unchecked. Where two metals' barriers were calculated to differ by 0.65 eV or more, the measured difference was typically a third of that, so a ranking of metals is the calculation's, and may not hold in real contacts. The 25 electron barriers that were calculated at 0.6 eV or less, with 1.5 eV or more for holes, were 0.5 eV too low on average. About a fifth of the library was added after this comparison: most of its magnets, ordered alloys and semimetals, every crystal of over 24 atoms, and those with Pr, Nd or a noble gas. Eleven electron barriers with those metals, seven of them Cr's, were then 0.77 eV off, or 0.43 without Cr on BN, which was 2.2 eV too low. Three more were stopped unfinished.", "properties": {"electron barrier": {"bar": "missed, with an error in a change of substrate of 0.63 eV, against a bar of 0.40 and 1.31 for predicting no change", "least_change_taken_as_resolved": "0.65 eV"}, "hole barrier": {"bar": "missed, with an error in a change of substrate of 0.80 eV, against a bar of 0.40 and 1.71 for predicting no change", "least_change_taken_as_resolved": "0.8 eV"}}, "failed": {"a barrier's change between two metals on one substrate": "an error of 0.44 eV, against a bar of 0.40 and 0.38 for predicting no change", "work of separation": "an error in a change of 1.04 J/m², against a bar of 0.45 and 0.54 for predicting no change"}}, "known_limit": "Against measurements of liquid metals on crystals with a gap, this method's works of separation did worse than predicting no change. They are those of ideal, clean faces, and can be many times the measured ones, above all on diamond, SiC and nitrides.", "warnings": ["Nothing tests how far the two crystals would react in time, or whether this interface could be grown. Other faces, endings or oxygen contents can give very different values."], "caution": "Some of these results are doubtful; see the notes after them.", "substrate": {"formula": "PbSb2O6", "space_group": "P-31m", "lattice_lengths_A": [5.313, 5.313, 5.35], "face": "(10-12)", "cells_in_the_ending": 1, "outer_planes_before_relaxing": "SbO, O at 0.5 Å, PbO₂ at 1.0 Å, SbO at 1.6 Å", "on_the_relaxed_bare_face": "each element's outermost atom lies at a depth of 0.0 Å for O, 0.7 Å for Sb and 1.1 Å for Pb", "hse06_gap_eV": 3.21, "r2scan_rvv10_gap_without_spin_orbit_coupling_eV": 2.53, "spin_orbit_coupling_included": true, "bare_ionisation_energy_eV": 7.38, "bare_electron_affinity_eV": 4.16}, "film": {"formula": "ZrB2", "space_group": "P6/mmm", "lattice_lengths_A": [3.165, 3.165, 3.547], "face": "(11-20)", "cells_in_the_ending": 1, "outer_planes_before_relaxing": "ZrB₂, ZrB₂ at 1.6 Å", "on_the_relaxed_bare_face": "each element's outermost atom lies at a depth of 0.0 Å for Zr and 0.2 Å for B", "note": "The lattice lengths are the unstrained crystal's, and the bare levels the strained film's.", "bare_work_function_eV": 3.98}, "fit": "3 cells of ZrB₂(11-20) on 1 of PbSb₂O₆(10-12), with [1-100] along [1-210], in 56.6 Å² and 144 atoms; the film is strained by +0.0% and −3.1% in the plane and +0.1% along its normal", "values": {"electron_barrier_eV": 0.68, "hole_barrier_eV": 2.53, "work_of_separation_J_per_m2": 3.27, "shortest_distance_across_A": 1.44, "interface_dipole_eV": -0.87}, "standard_errors": {}, "definitions": {"electron_barrier_eV": "The substrate's conduction edge less the Fermi level.", "hole_barrier_eV": "The Fermi level less the substrate's valence edge.", "work_of_separation_J_per_m2": "The energy to part the interface into two relaxed slabs, with the film still strained.", "shortest_distance_across_A": "The shortest distance between an atom of the substrate and one of the film.", "interface_dipole_eV": "How far joining raises the film's levels against the substrate's, from where a common vacuum level puts them."}, "search": ["the learned potential PET-MAD, with D3's dispersion, relaxed 32 placings, and has a work of separation of 3.35 J/m² for this one", "PbSb₂O₆ ends, before relaxing and in one cell of its face, in SbO, O at 0.5 Å, PbO₂ at 1.0 Å, SbO at 1.6 Å", "ZrB₂ ends, before relaxing and in one cell of its face, in ZrB₂, ZrB₂ at 1.6 Å"], "other_endings": [], "bonding": "shortest distance across 1.44 Å (B–O, the film's atom first); contacts within 1.17 times their covalent radii and 0.7 Å of both atoms' shortest: B–O 3.5 per nm² at 1.44–1.45 Å, Zr–O 3.5 per nm² at 2.10–2.30 Å, B–Sb 1.8 per nm² at 2.40 Å, B–Pb 3.5 per nm² at 2.46–2.51 Å", "structure": {"cell_A": [[5.313, 0.0, 0.0], [0.0, 10.645, 0.0], [0.0, 0.0, 44.8]], "symbols": "O Sb O O Pb O O Sb O O Sb O O Pb O O Sb O O Sb O O Pb O O Sb O O Sb O O Pb O O Sb O O Sb O O Pb O O Sb O O Sb O O Pb O O Sb O O Sb O O Pb O O Sb O O Sb O O Pb O O Sb O Zr B B Zr B B Zr B B Zr B B Zr B B Zr B B Zr B B Zr B B Zr B B Zr B B Zr B B Zr B B Zr B B Zr B B Zr B B Zr B B Zr B B Zr B B Zr B B Zr B B Zr B B Zr B B Zr B B Zr B B", "substrate_atoms": 72, "positions_from_the_learned_potential_A": [[3.21, 9.74, 7.07], [2.95, 7.93, 7.74], [2.01, 6.44, 7.15], [1.05, 0.9, 7.88], [2.6, 4.23, 8.21], [4.58, 7.27, 8.35], [3.68, 1.87, 8.44], [2.65, 0.14, 8.71], [2.05, 8.88, 9.2], [0.67, 3.4, 9.35], [0.03, 1.46, 9.47], [4.32, 10.42, 9.76], [3.61, 4.77, 10.28], [5.3, 8.17, 10.37], [1.68, 0.77, 10.37], [1.01, 5.77, 10.84], [5.31, 4.08, 11.13], [4.68, 2.21, 11.22], [3.29, 7.26, 11.74], [2.64, 5.4, 11.94], [1.64, 3.7, 12.21], [1.01, 8.79, 12.62], [2.66, 1.4, 12.69], [4.31, 4.66, 12.77], [3.66, 9.75, 13.17], [2.66, 8.05, 13.47], [2.02, 6.17, 13.65], [0.64, 0.61, 14.05], [0.0, 9.37, 14.24], [4.31, 7.68, 14.53], [3.66, 2.12, 14.93], [0.0, 5.38, 15.01], [1.65, 8.63, 15.09], [1.01, 3.08, 15.49], [5.31, 1.38, 15.78], [4.67, 10.14, 15.96], [3.3, 4.59, 16.36], [2.66, 2.71, 16.55], [1.65, 1.01, 16.84], [1.01, 6.1, 17.24], [2.66, 9.36, 17.32], [4.31, 1.97, 17.4], [3.66, 7.06, 17.8], [2.66, 5.36, 18.09], [2.02, 3.48, 18.28], [0.64, 8.57, 18.68], [0.0, 6.69, 18.86], [4.31, 4.99, 19.15], [3.66, 10.08, 19.55], [0.0, 2.69, 19.63], [1.65, 5.95, 19.71], [1.02, 0.4, 20.16], [0.0, 9.34, 20.41], [4.68, 7.43, 20.63], [3.33, 1.93, 20.99], [2.68, 0.01, 21.19], [1.66, 8.96, 21.49], [1.12, 3.6, 22.02], [2.61, 6.6, 21.83], [4.31, 9.93, 22.04], [3.82, 4.39, 22.49], [2.76, 2.72, 22.71], [2.09, 0.85, 22.92], [0.82, 5.92, 23.86], [0.1, 4.11, 23.67], [4.4, 2.34, 23.9], [3.47, 6.68, 24.18], [0.21, 0.29, 24.48], [1.82, 3.19, 24.44], [2.1, 8.31, 25.54], [5.14, 7.69, 24.3], [4.22, 4.5, 25.43], [0.42, 2.84, 37.73], [3.92, 4.61, 37.58], [2.24, 4.61, 37.58], [3.08, 2.84, 36.09], [1.3, 4.61, 36.1], [4.86, 4.61, 36.1], [0.42, 2.84, 34.51], [3.96, 4.61, 34.49], [2.19, 4.61, 34.5], [3.08, 2.84, 32.92], [1.31, 4.61, 32.92], [4.85, 4.61, 32.92], [0.42, 2.84, 31.35], [3.96, 4.61, 31.34], [2.19, 4.61, 31.35], [3.08, 2.84, 29.77], [1.31, 4.61, 29.79], [4.86, 4.61, 29.75], [0.43, 2.82, 28.2], [3.96, 4.6, 28.16], [2.22, 4.61, 28.18], [3.01, 2.85, 26.34], [1.3, 4.64, 26.79], [4.94, 4.59, 26.67], [0.42, 6.39, 37.73], [3.92, 8.16, 37.58], [2.24, 8.16, 37.58], [3.08, 6.39, 36.09], [1.3, 8.16, 36.1], [4.86, 8.16, 36.1], [0.42, 6.39, 34.51], [3.96, 8.16, 34.49], [2.19, 8.16, 34.5], [3.08, 6.39, 32.92], [1.31, 8.16, 32.92], [4.85, 8.16, 32.92], [0.42, 6.39, 31.35], [3.96, 8.16, 31.33], [2.2, 8.16, 31.34], [3.09, 6.38, 29.76], [1.31, 8.16, 29.76], [4.85, 8.15, 29.75], [0.43, 6.38, 28.19], [3.95, 8.14, 28.12], [2.21, 8.15, 28.2], [3.06, 6.39, 26.21], [1.29, 8.2, 26.72], [4.91, 8.12, 26.62], [0.42, 9.93, 37.73], [3.92, 1.06, 37.58], [2.24, 1.06, 37.58], [3.08, 9.93, 36.09], [1.3, 1.06, 36.1], [4.86, 1.06, 36.1], [0.42, 9.94, 34.51], [3.96, 1.06, 34.49], [2.19, 1.06, 34.5], [3.08, 9.94, 32.92], [1.31, 1.07, 32.92], [4.85, 1.07, 32.92], [0.42, 9.93, 31.35], [3.96, 1.06, 31.35], [2.19, 1.07, 31.35], [3.08, 9.94, 29.77], [1.3, 1.07, 29.79], [4.84, 1.07, 29.79], [0.4, 9.96, 28.2], [3.93, 1.09, 28.21], [2.19, 1.08, 28.19], [3.03, 9.97, 26.56], [1.25, 1.05, 26.7], [4.83, 1.09, 26.76]], "relaxed_positions_A": [[3.21, 9.74, 7.07], [2.95, 7.93, 7.74], [2.01, 6.44, 7.15], [1.05, 0.9, 7.88], [2.6, 4.23, 8.21], [4.58, 7.27, 8.35], [3.68, 1.87, 8.44], [2.65, 0.14, 8.71], [2.05, 8.88, 9.2], [0.67, 3.4, 9.35], [0.03, 1.46, 9.47], [4.32, 10.42, 9.76], [3.61, 4.77, 10.28], [5.3, 8.17, 10.37], [1.68, 0.77, 10.37], [1.01, 5.77, 10.84], [5.31, 4.08, 11.13], [4.68, 2.21, 11.22], [3.29, 7.26, 11.74], [2.64, 5.4, 11.94], [1.64, 3.7, 12.21], [1.01, 8.79, 12.62], [2.66, 1.4, 12.69], [4.31, 4.66, 12.77], [3.66, 9.75, 13.17], [2.66, 8.05, 13.47], [2.02, 6.17, 13.65], [0.64, 0.61, 14.05], [0.0, 9.37, 14.24], [4.31, 7.68, 14.53], [3.66, 2.12, 14.93], [0.0, 5.38, 15.01], [1.65, 8.63, 15.09], [1.01, 3.08, 15.49], [5.31, 1.38, 15.78], [4.67, 10.14, 15.96], [3.3, 4.59, 16.36], [2.66, 2.71, 16.55], [1.65, 1.01, 16.84], [1.01, 6.1, 17.24], [2.66, 9.36, 17.32], [4.31, 1.97, 17.4], [3.66, 7.06, 17.8], [2.66, 5.36, 18.09], [2.02, 3.48, 18.28], [0.64, 8.57, 18.68], [0.0, 6.69, 18.86], [4.31, 4.99, 19.15], [3.66, 10.08, 19.55], [0.0, 2.69, 19.63], [1.65, 5.95, 19.71], [1.01, 0.4, 20.12], [0.0, 9.34, 20.42], [4.68, 7.44, 20.61], [3.32, 1.94, 20.94], [2.67, 0.02, 21.17], [1.66, 8.97, 21.47], [1.1, 3.59, 21.98], [2.59, 6.55, 21.94], [4.3, 9.93, 22.02], [3.81, 4.4, 22.46], [2.75, 2.72, 22.68], [2.08, 0.87, 22.87], [0.82, 5.86, 23.79], [0.09, 4.07, 23.65], [4.39, 2.34, 23.83], [3.49, 6.7, 24.15], [0.22, 0.24, 24.55], [1.8, 3.18, 24.39], [2.08, 8.27, 25.53], [5.19, 7.67, 24.28], [4.23, 4.47, 25.39], [0.42, 2.83, 37.75], [3.91, 4.6, 37.6], [2.23, 4.6, 37.6], [3.07, 2.83, 36.11], [1.29, 4.6, 36.12], [4.85, 4.6, 36.12], [0.42, 2.83, 34.53], [3.96, 4.6, 34.51], [2.19, 4.6, 34.52], [3.07, 2.83, 32.94], [1.3, 4.6, 32.94], [4.85, 4.6, 32.94], [0.42, 2.83, 31.37], [3.96, 4.6, 31.34], [2.19, 4.6, 31.36], [3.07, 2.83, 29.77], [1.31, 4.6, 29.79], [4.86, 4.6, 29.74], [0.43, 2.83, 28.18], [3.97, 4.6, 28.13], [2.23, 4.6, 28.18], [2.98, 2.84, 26.33], [1.32, 4.62, 26.77], [4.98, 4.58, 26.63], [0.42, 6.37, 37.75], [3.91, 8.15, 37.6], [2.23, 8.15, 37.6], [3.07, 6.38, 36.11], [1.29, 8.15, 36.12], [4.85, 8.15, 36.12], [0.42, 6.38, 34.53], [3.96, 8.15, 34.51], [2.19, 8.15, 34.52], [3.07, 6.38, 32.94], [1.3, 8.15, 32.94], [4.85, 8.15, 32.94], [0.42, 6.38, 31.36], [3.96, 8.15, 31.35], [2.19, 8.15, 31.35], [3.08, 6.37, 29.77], [1.3, 8.15, 29.76], [4.84, 8.14, 29.75], [0.43, 6.37, 28.15], [3.93, 8.13, 28.1], [2.19, 8.15, 28.19], [3.06, 6.39, 26.19], [1.27, 8.19, 26.71], [4.89, 8.14, 26.61], [0.42, 9.92, 37.75], [3.91, 1.05, 37.6], [2.23, 1.05, 37.6], [3.07, 9.92, 36.11], [1.29, 1.05, 36.12], [4.85, 1.05, 36.12], [0.42, 9.92, 34.53], [3.96, 1.05, 34.51], [2.19, 1.05, 34.52], [3.07, 9.92, 32.94], [1.3, 1.05, 32.94], [4.85, 1.05, 32.94], [0.41, 9.92, 31.36], [3.95, 1.05, 31.36], [2.19, 1.06, 31.36], [3.07, 9.93, 29.78], [1.29, 1.06, 29.78], [4.84, 1.07, 29.79], [0.39, 9.93, 28.18], [3.92, 1.08, 28.2], [2.18, 1.06, 28.18], [3.02, 9.96, 26.54], [1.23, 1.04, 26.7], [4.82, 1.08, 26.75]], "largest_force_eV_per_A": 0.052}, "notes_on_the_results": {"warnings": ["The joined cell has rearranged, moving an atom of O in PbSb₂O₆ by 1.3 Å, and another search could end elsewhere.", "The crystals have begun to react or mix, and the values include that. These atoms have lost at least half of their shortest bonds to their own crystal, and are bonded to the other: 2 O of PbSb₂O₆ (from Sb to B) and 1 Sb of PbSb₂O₆ (from O to B)."]}, "run_times": ["structure search with the learned potential PET-MAD and D3 (144 atoms): 464 s on 16 vCPUs (AMD EPYC).", "r²SCAN+rVV10 potentials and edges of a bulk crystal in our DFT code (9 atoms): 5 s on 16 vCPUs (AMD EPYC).", "HSE06 band edges of a bulk crystal in our DFT code (9 atoms): 10 s on 16 vCPUs (AMD EPYC).", "r²SCAN+rVV10 relaxation of a slab in our DFT code, 3 runs (72 to 144 atoms): 33 to 569 s each on 16 vCPUs (AMD EPYC).", "r²SCAN+rVV10 single point of a slab in our DFT code, 3 runs (72 to 144 atoms): 36 to 322 s each on 16 vCPUs (AMD EPYC, Intel Xeon)."]}